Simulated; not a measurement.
{"material": "P-4m2 HgCdTe₂(100) [zincblende (110)] on P2₁/m V₂O₅(001)", "family": "junctions of semiconductors and insulators", "design": {"substrate": "V2O5", "film": "HgCdTe2", "fit": 1}, "method": "One abrupt interface between two stoichiometric slabs in vacuum, at 0 K, with the film strained to the substrate. Indices are on the axes of each space group's standard setting. Each crystal was relaxed beforehand in r²SCAN+rVV10 in VASP. The learned potential PET-MAD ranked its faces and endings, and with D3 chose the arrangement, and but for magnetic metals and some other magnets set the film's thinning and inner displacements and each slab's far face, which DFT holds as they are. r²SCAN+rVV10 in our DFT code (PAW, 480 eV, dipole correction) relaxed up to 6 Å on each side of the interface, and the same atoms of each slab alone, for up to three pairs of endings. The values are those of the pair with the highest work of separation less the cost of its two cuts, which is the potential's less what the bare slabs gain in DFT. Band edges are those of the unstrained bulk crystals in HSE06, plus any spin–orbit shift from r²SCAN in VASP, lined up by the atoms' potentials in each slab's middle, and followed to the interface along any field there.", "check_against_measurements": {"summary": "The valence offsets were compared with published measurements on 103 pairs, whatever face was measured, and the conduction offsets on 40, many of them derived from measured gaps. They were 0.91 and 0.93 eV off (root mean square). Half of the valence offsets were within 0.38 eV, but 19 missed by over 1 eV, and the worst by 3.9 eV. Sorted afterwards, those with a face that is said to be made neutral by a partly filled plane, or with a warning of a field, did no better than predicting no change, and those with a gap of over 6 eV were about 1.2 eV off. The work and the dipole are unchecked. About a fifth of the library was added after this comparison: most of its magnets, ordered alloys and semimetals, every crystal of over 24 atoms, and those with Pr, Nd or a noble gas.", "properties": {"valence offset": {"bar": "missed, with a mean error in a change of 0.92 eV, against a bar of 0.35 and 1.76 for predicting no change", "least_change_taken_as_resolved": "0.95 eV"}, "conduction offset": {"bar": "missed, with a mean error in a change of 0.70 eV, against a bar of 0.35 and 1.42 for predicting no change", "least_change_taken_as_resolved": "0.95 eV"}}}, "warnings": ["Spin–orbit coupling may close or invert HgCdTe₂'s gap, which these edges don't allow for, so they may be out by a few tenths of an eV.", "Under this face, HgCdTe₂'s ordered cell has planes with unlike shares of Hg and Cd, where a random alloy's are alike. So its bare levels and the values belong to this ordering and ending, and needn't be the alloy's.", "HgCdTe₂ is a small ordered cell, which stands for a crystal whose mixed atoms are usually disordered. Its gap and band edges may differ from a random one's by a few tenths of an eV.", "Nothing tests how far the two crystals would react in time, or whether this interface could be grown. Other faces, endings or oxygen contents can give very different values."], "caution": "Some of these results are doubtful; see the notes after them.", "substrate": {"formula": "V2O5", "space_group": "P2_1/m", "lattice_lengths_A": [6.248, 3.549, 6.996], "face": "(001)", "cells_in_the_ending": 1, "outer_planes_before_relaxing": "O, VO at 1.5 Å, O₂ at 2.2 Å, V at 2.8 Å", "on_the_relaxed_bare_face": "each element's outermost atom lies at a depth of 0.0 Å for O and 1.5 Å for V", "hse06_gap_eV": 2.83, "r2scan_rvv10_gap_without_spin_orbit_coupling_eV": 1.75, "spin_orbit_coupling_included": false, "bare_ionisation_energy_eV": 9.77, "bare_electron_affinity_eV": 6.94}, "film": {"formula": "HgCdTe2", "space_group": "P-4m2", "lattice_lengths_A": [4.609, 4.609, 6.555], "face": "(100)", "cells_in_the_ending": 1, "outer_planes_before_relaxing": "CdTe, HgTe at 2.3 Å", "on_the_relaxed_bare_face": "each element's outermost atom lies at a depth of 0.0 Å for Te, 0.8 Å for Cd and 2.5 Å for Hg", "note": "The lattice lengths are the unstrained crystal's, and the bare levels the strained film's.", "hse06_gap_eV": 0.43, "r2scan_rvv10_gap_without_spin_orbit_coupling_eV": 0.29, "spin_orbit_coupling_included": true, "bare_ionisation_energy_eV": 5.09, "bare_electron_affinity_eV": 4.66}, "fit": "3 cells of HgCdTe₂(100) on 4 of V₂O₅(001), with [001] along [100], in 88.7 Å² and 228 atoms; the film is strained by +2.7% and −4.7% in the plane and +1.8% along its normal", "values": {"valence_offset_eV": 2.54, "conduction_offset_eV": 0.14, "work_of_separation_J_per_m2": 0.48, "shortest_distance_across_A": 2.33, "interface_dipole_eV": -2.14, "alignment": "between types I and II, as the two conduction edges are nearly level"}, "standard_errors": {"valence_offset_eV": 0.2, "conduction_offset_eV": 0.2, "interface_dipole_eV": 0.2}, "definitions": {"valence_offset_eV": "The film's valence edge less the substrate's.", "conduction_offset_eV": "The film's conduction edge less the substrate's.", "work_of_separation_J_per_m2": "The energy to part the interface into two relaxed slabs, with the film still strained.", "shortest_distance_across_A": "The shortest distance between an atom of the substrate and one of the film.", "interface_dipole_eV": "How far joining raises the film's levels against the substrate's, from where a common vacuum level puts them.", "standard_errors": "Rough allowances for tied endings, a field in a slab, charge in r²SCAN's bands or a semimetal's gap on the k-mesh. They aren't statistical, and leave out the method's own error."}, "search": ["the learned potential PET-MAD, with D3's dispersion, relaxed 32 placings of 2 pairs of endings, and has a work of separation of 0.60 J/m² for this one", "V₂O₅ ends, before relaxing and in one cell of its face, in O, VO at 1.5 Å, O₂ at 2.2 Å, V at 2.8 Å", "HgCdTe₂ ends, before relaxing and in one cell of its face, in CdTe, HgTe at 2.3 Å", "HgCdTe₂'s indices are on its ordered cell's axes, and its (100) is the (110) face of its parent zincblende"], "other_endings": ["in the same DFT with HgCdTe₂ ending in HgTe, CdTe at 2.3 Å, which ranks 0.10 J/m² behind: valence offset +2.51 eV, conduction offset +0.11 eV, dipole −2.08 eV and work of separation 0.38 J/m², with a bare ionisation energy of 5.18 eV for HgCdTe₂ and Hg–O nearest across (its joined cell's furthest atom, of Hg, moved 0.66 Å; less sure, for charge in r²SCAN's own bands)"], "bonding": "shortest distance across 2.33 Å (Cd–O, the film's atom first); contacts within 1.17 times their covalent radii and 0.7 Å of both atoms' shortest: Cd–O 2.3 per nm² at 2.33 Å", "structure": {"cell_A": [[0.0, 6.248, 0.0], [-14.196, 0.0, 0.0], [0.0, 0.0, 57.6]], "symbols": "O O V O O V O O V O O V O O O O V O O V O O V O O V O O O O V O O V O O V O O V O O O O V O O V O O V O O V O O O O V O O V O O V O O V O O O O V O O V O O V O O V O O O O V O O V O O V O O V O O O O V O O V O O V O O V O O O O V O O V O O V O O V O O O O V O O V O O V O O V O O O O V O O V O O V O O V O O O O V O O V O O V O O V O O Hg Te Cd Te Hg Te Cd Te Hg Te Cd Te Hg Te Cd Te Hg Te Cd Te Hg Te Cd Te Hg Te Cd Te Hg Te Cd Te Hg Te Cd Te Hg Te Cd Te Hg Te Cd Te Hg Te Cd Te Hg Te Cd Te Hg Te Cd Te Hg Te Cd Te", "substrate_atoms": 168, "positions_from_the_learned_potential_A": [[-7.98, 1.88, 6.9], [-7.99, 5.88, 8.28], [-7.98, 1.48, 8.4], [-9.76, 1.51, 9.02], [-7.99, 3.38, 9.15], [-7.99, 4.91, 9.7], [-9.76, 5.21, 10.16], [-7.99, 0.82, 10.64], [-9.76, 1.13, 11.09], [-9.76, 2.66, 11.62], [-7.99, 4.53, 11.79], [-9.76, 4.57, 12.4], [-9.76, 0.15, 12.52], [-7.99, 1.95, 13.89], [-9.76, 4.15, 13.9], [-7.99, 5.95, 15.27], [-7.99, 1.55, 15.42], [-9.76, 1.56, 16.02], [-7.99, 3.43, 16.17], [-7.99, 4.97, 16.7], [-9.76, 5.29, 17.17], [-7.99, 0.85, 17.62], [-9.76, 1.16, 18.09], [-9.76, 2.71, 18.62], [-7.99, 4.58, 18.77], [-9.76, 4.58, 19.37], [-9.76, 0.19, 19.52], [-7.99, 1.99, 20.89], [-9.76, 4.18, 20.9], [-7.98, 6.02, 22.27], [-7.99, 1.6, 22.39], [-9.77, 1.64, 23.02], [-7.98, 3.49, 23.14], [-7.99, 5.02, 23.67], [-9.76, 5.33, 24.14], [-7.99, 0.98, 24.62], [-9.76, 1.31, 25.03], [-9.76, 2.8, 25.66], [-7.98, 4.68, 25.7], [-9.73, 4.75, 26.34], [-9.73, 0.29, 26.48], [-9.57, 4.36, 27.88], [-4.43, 1.88, 6.9], [-4.44, 5.88, 8.28], [-4.43, 1.48, 8.4], [-6.21, 1.51, 9.02], [-4.44, 3.38, 9.15], [-4.44, 4.91, 9.7], [-6.21, 5.21, 10.16], [-4.44, 0.82, 10.64], [-6.21, 1.13, 11.09], [-6.21, 2.66, 11.62], [-4.44, 4.53, 11.79], [-6.21, 4.57, 12.4], [-6.21, 0.15, 12.52], [-4.44, 1.95, 13.89], [-6.21, 4.15, 13.9], [-4.44, 5.95, 15.27], [-4.44, 1.55, 15.42], [-6.21, 1.56, 16.02], [-4.44, 3.43, 16.17], [-4.44, 4.97, 16.7], [-6.21, 5.29, 17.17], [-4.44, 0.85, 17.62], [-6.21, 1.16, 18.09], [-6.21, 2.71, 18.62], [-4.44, 4.58, 18.77], [-6.21, 4.58, 19.37], [-6.21, 0.19, 19.52], [-4.44, 1.99, 20.89], [-6.21, 4.18, 20.9], [-4.4, 6.02, 22.3], [-4.43, 1.62, 22.4], [-6.2, 1.64, 23.01], [-4.43, 3.5, 23.17], [-4.44, 5.03, 23.7], [-6.21, 5.33, 24.14], [-4.43, 0.98, 24.66], [-6.21, 1.3, 25.03], [-6.21, 2.8, 25.66], [-4.45, 4.68, 25.79], [-6.24, 4.75, 26.34], [-6.24, 0.29, 26.48], [-6.39, 4.37, 27.88], [-0.88, 1.88, 6.9], [-0.89, 5.88, 8.28], [-0.89, 1.48, 8.4], [-2.66, 1.51, 9.02], [-0.89, 3.38, 9.15], [-0.89, 4.91, 9.7], [-2.66, 5.21, 10.16], [-0.89, 0.82, 10.64], [-2.67, 1.13, 11.09], [-2.66, 2.66, 11.62], [-0.89, 4.53, 11.79], [-2.66, 4.57, 12.4], [-2.66, 0.15, 12.52], [-0.89, 1.95, 13.89], [-2.66, 4.15, 13.9], [-0.89, 5.95, 15.27], [-0.89, 1.55, 15.42], [-2.66, 1.56, 16.02], [-0.89, 3.43, 16.17], [-0.89, 4.97, 16.7], [-2.66, 5.29, 17.17], [-0.89, 0.85, 17.62], [-2.66, 1.16, 18.09], [-2.66, 2.71, 18.62], [-0.89, 4.58, 18.77], [-2.66, 4.58, 19.37], [-2.66, 0.19, 19.52], [-0.89, 1.99, 20.89], [-2.66, 4.18, 20.9], [-0.89, 6.03, 22.32], [-0.89, 1.63, 22.4], [-2.65, 1.64, 23.04], [-0.89, 3.51, 23.18], [-0.89, 5.04, 23.73], [-2.66, 5.33, 24.21], [-0.89, 0.97, 24.69], [-2.66, 1.31, 25.05], [-2.66, 2.81, 25.65], [-0.89, 4.7, 25.83], [-2.68, 4.79, 26.38], [-2.68, 0.31, 26.54], [-2.74, 4.32, 27.91], [-11.53, 1.88, 6.9], [-11.54, 5.88, 8.28], [-11.53, 1.48, 8.4], [-13.31, 1.51, 9.02], [-11.54, 3.38, 9.15], [-11.54, 4.91, 9.7], [-13.31, 5.21, 10.16], [-11.54, 0.82, 10.64], [-13.31, 1.13, 11.09], [-13.31, 2.66, 11.62], [-11.54, 4.53, 11.79], [-13.31, 4.57, 12.4], [-13.31, 0.15, 12.52], [-11.53, 1.95, 13.89], [-13.31, 4.15, 13.9], [-11.53, 5.95, 15.27], [-11.53, 1.55, 15.42], [-13.31, 1.56, 16.02], [-11.53, 3.43, 16.17], [-11.53, 4.97, 16.7], [-13.31, 5.29, 17.17], [-11.53, 0.85, 17.62], [-13.31, 1.16, 18.09], [-13.31, 2.71, 18.62], [-11.53, 4.58, 18.77], [-13.31, 4.58, 19.37], [-13.31, 0.19, 19.52], [-11.53, 1.99, 20.89], [-13.31, 4.18, 20.9], [-11.56, 6.02, 22.3], [-11.54, 1.62, 22.4], [-13.32, 1.64, 23.04], [-11.55, 3.5, 23.17], [-11.54, 5.03, 23.7], [-13.31, 5.33, 24.21], [-11.54, 0.98, 24.66], [-13.31, 1.31, 25.05], [-13.31, 2.81, 25.65], [-11.52, 4.68, 25.8], [-13.29, 4.79, 26.38], [-13.28, 0.31, 26.54], [-13.24, 4.32, 27.91], [-0.89, 5.69, 49.92], [-3.26, 4.44, 50.7], [-3.26, 3.12, 48.2], [-0.89, 1.55, 48.11], [-0.89, 6.16, 45.79], [-3.26, 4.6, 45.78], [-3.26, 3.04, 43.44], [-0.89, 1.49, 43.44], [-0.89, 6.16, 41.09], [-3.26, 4.6, 41.09], [-3.26, 3.04, 38.74], [-0.89, 1.49, 38.74], [-0.89, 6.16, 36.4], [-3.26, 4.6, 36.4], [-3.26, 3.04, 34.05], [-0.89, 1.49, 34.05], [-0.89, 6.23, 31.6], [-3.28, 4.67, 31.79], [-3.19, 2.84, 29.65], [-0.89, 1.32, 29.24], [-5.62, 5.69, 49.92], [-7.99, 4.44, 50.7], [-7.99, 3.12, 48.2], [-5.62, 1.55, 48.11], [-5.63, 6.16, 45.79], [-7.99, 4.6, 45.78], [-7.99, 3.04, 43.44], [-5.63, 1.49, 43.44], [-5.63, 6.16, 41.09], [-7.99, 4.6, 41.09], [-7.99, 3.04, 38.74], [-5.63, 1.49, 38.74], [-5.63, 6.16, 36.4], [-7.99, 4.6, 36.4], [-7.99, 3.04, 34.05], [-5.63, 1.49, 34.05], [-5.65, 0.04, 31.56], [-7.99, 4.66, 31.75], [-7.99, 3.02, 29.44], [-5.61, 1.48, 29.25], [-10.35, 5.69, 49.92], [-12.72, 4.44, 50.7], [-12.72, 3.12, 48.2], [-10.36, 1.55, 48.11], [-10.36, 6.16, 45.79], [-12.72, 4.6, 45.78], [-12.72, 3.04, 43.44], [-10.36, 1.49, 43.44], [-10.36, 6.16, 41.09], [-12.72, 4.6, 41.09], [-12.72, 3.04, 38.74], [-10.36, 1.49, 38.74], [-10.36, 6.16, 36.4], [-12.72, 4.6, 36.4], [-12.72, 3.04, 34.05], [-10.36, 1.49, 34.05], [-10.33, 0.04, 31.56], [-12.7, 4.67, 31.79], [-12.78, 2.84, 29.64], [-10.36, 1.48, 29.25]], "relaxed_positions_A": [[-7.98, 1.88, 6.9], [-7.99, 5.88, 8.28], [-7.98, 1.48, 8.4], [-9.76, 1.51, 9.02], [-7.99, 3.38, 9.15], [-7.99, 4.91, 9.7], [-9.76, 5.21, 10.16], [-7.99, 0.82, 10.64], [-9.76, 1.13, 11.09], [-9.76, 2.66, 11.62], [-7.99, 4.53, 11.79], [-9.76, 4.57, 12.4], [-9.76, 0.15, 12.52], [-7.99, 1.95, 13.89], [-9.76, 4.15, 13.9], [-7.99, 5.95, 15.27], [-7.99, 1.55, 15.42], [-9.76, 1.56, 16.02], [-7.99, 3.43, 16.17], [-7.99, 4.97, 16.7], [-9.76, 5.29, 17.17], [-7.99, 0.85, 17.62], [-9.76, 1.16, 18.09], [-9.76, 2.71, 18.62], [-7.99, 4.58, 18.77], [-9.76, 4.58, 19.37], [-9.76, 0.19, 19.52], [-7.99, 1.99, 20.89], [-9.76, 4.18, 20.9], [-7.99, 6.01, 22.26], [-7.99, 1.62, 22.4], [-9.77, 1.63, 23.0], [-7.98, 3.49, 23.14], [-7.98, 5.03, 23.67], [-9.76, 5.34, 24.15], [-7.98, 0.95, 24.59], [-9.76, 1.26, 25.05], [-9.76, 2.78, 25.67], [-7.98, 4.65, 25.71], [-9.73, 4.68, 26.35], [-9.73, 0.26, 26.47], [-9.56, 4.33, 27.9], [-4.43, 1.88, 6.9], [-4.44, 5.88, 8.28], [-4.43, 1.48, 8.4], [-6.21, 1.51, 9.02], [-4.44, 3.38, 9.15], [-4.44, 4.91, 9.7], [-6.21, 5.21, 10.16], [-4.44, 0.82, 10.64], [-6.21, 1.13, 11.09], [-6.21, 2.66, 11.62], [-4.44, 4.53, 11.79], [-6.21, 4.57, 12.4], [-6.21, 0.15, 12.52], [-4.44, 1.95, 13.89], [-6.21, 4.15, 13.9], [-4.44, 5.95, 15.27], [-4.44, 1.55, 15.42], [-6.21, 1.56, 16.02], [-4.44, 3.43, 16.17], [-4.44, 4.97, 16.7], [-6.21, 5.29, 17.17], [-4.44, 0.85, 17.62], [-6.21, 1.16, 18.09], [-6.21, 2.71, 18.62], [-4.44, 4.58, 18.77], [-6.21, 4.58, 19.37], [-6.21, 0.19, 19.52], [-4.44, 1.99, 20.89], [-6.21, 4.18, 20.9], [-4.41, 6.01, 22.29], [-4.43, 1.63, 22.41], [-6.2, 1.63, 23.0], [-4.42, 3.5, 23.17], [-4.43, 5.04, 23.7], [-6.21, 5.34, 24.15], [-4.44, 0.94, 24.63], [-6.21, 1.26, 25.05], [-6.21, 2.78, 25.67], [-4.45, 4.67, 25.8], [-6.24, 4.68, 26.35], [-6.24, 0.26, 26.47], [-6.4, 4.34, 27.9], [-0.88, 1.88, 6.9], [-0.89, 5.88, 8.28], [-0.89, 1.48, 8.4], [-2.66, 1.51, 9.02], [-0.89, 3.38, 9.15], [-0.89, 4.91, 9.7], [-2.66, 5.21, 10.16], [-0.89, 0.82, 10.64], [-2.67, 1.13, 11.09], [-2.66, 2.66, 11.62], [-0.89, 4.53, 11.79], [-2.66, 4.57, 12.4], [-2.66, 0.15, 12.52], [-0.89, 1.95, 13.89], [-2.66, 4.15, 13.9], [-0.89, 5.95, 15.27], [-0.89, 1.55, 15.42], [-2.66, 1.56, 16.02], [-0.89, 3.43, 16.17], [-0.89, 4.97, 16.7], [-2.66, 5.29, 17.17], [-0.89, 0.85, 17.62], [-2.66, 1.16, 18.09], [-2.66, 2.71, 18.62], [-0.89, 4.58, 18.77], [-2.66, 4.58, 19.37], [-2.66, 0.19, 19.52], [-0.89, 1.99, 20.89], [-2.66, 4.18, 20.9], [-0.89, 6.02, 22.32], [-0.89, 1.64, 22.41], [-2.65, 1.64, 23.03], [-0.89, 3.51, 23.18], [-0.89, 5.04, 23.73], [-2.66, 5.34, 24.22], [-0.89, 0.94, 24.67], [-2.66, 1.27, 25.08], [-2.66, 2.79, 25.67], [-0.89, 4.68, 25.84], [-2.68, 4.71, 26.38], [-2.69, 0.28, 26.53], [-2.74, 4.29, 27.93], [-11.53, 1.88, 6.9], [-11.54, 5.88, 8.28], [-11.53, 1.48, 8.4], [-13.31, 1.51, 9.02], [-11.54, 3.38, 9.15], [-11.54, 4.91, 9.7], [-13.31, 5.21, 10.16], [-11.54, 0.82, 10.64], [-13.31, 1.13, 11.09], [-13.31, 2.66, 11.62], [-11.54, 4.53, 11.79], [-13.31, 4.57, 12.4], [-13.31, 0.15, 12.52], [-11.53, 1.95, 13.89], [-13.31, 4.15, 13.9], [-11.53, 5.95, 15.27], [-11.53, 1.55, 15.42], [-13.31, 1.56, 16.02], [-11.53, 3.43, 16.17], [-11.53, 4.97, 16.7], [-13.31, 5.29, 17.17], [-11.53, 0.85, 17.62], [-13.31, 1.16, 18.09], [-13.31, 2.71, 18.62], [-11.53, 4.58, 18.77], [-13.31, 4.58, 19.37], [-13.31, 0.19, 19.52], [-11.53, 1.99, 20.89], [-13.31, 4.18, 20.9], [-11.56, 6.01, 22.29], [-11.54, 1.63, 22.41], [-13.32, 1.64, 23.03], [-11.54, 3.5, 23.17], [-11.53, 5.04, 23.7], [-13.31, 5.34, 24.22], [-11.53, 0.94, 24.63], [-13.31, 1.27, 25.08], [-13.31, 2.79, 25.67], [-11.52, 4.67, 25.8], [-13.29, 4.71, 26.38], [-13.28, 0.28, 26.53], [-13.23, 4.29, 27.93], [-0.89, 5.65, 49.9], [-3.26, 4.4, 50.68], [-3.26, 3.07, 48.18], [-0.89, 1.5, 48.08], [-0.89, 6.12, 45.76], [-3.26, 4.56, 45.76], [-3.26, 2.99, 43.41], [-0.89, 1.45, 43.41], [-0.89, 6.12, 41.07], [-3.26, 4.56, 41.07], [-3.26, 2.99, 38.72], [-0.89, 1.45, 38.72], [-0.89, 6.12, 36.37], [-3.26, 4.56, 36.37], [-3.26, 2.99, 34.03], [-0.89, 1.45, 34.03], [-0.89, 6.23, 31.55], [-3.27, 4.65, 31.78], [-3.18, 2.8, 29.67], [-0.89, 1.31, 29.16], [-5.62, 5.65, 49.9], [-7.99, 4.4, 50.68], [-7.99, 3.07, 48.18], [-5.62, 1.5, 48.08], [-5.62, 6.12, 45.76], [-7.99, 4.56, 45.76], [-7.99, 2.99, 43.41], [-5.62, 1.45, 43.41], [-5.62, 6.12, 41.07], [-7.99, 4.56, 41.07], [-7.99, 2.99, 38.72], [-5.62, 1.45, 38.72], [-5.62, 6.12, 36.37], [-7.99, 4.56, 36.37], [-7.99, 2.99, 34.03], [-5.62, 1.45, 34.03], [-5.64, 0.0, 31.52], [-7.99, 4.64, 31.74], [-7.99, 2.99, 29.43], [-5.6, 1.47, 29.23], [-10.35, 5.65, 49.9], [-12.72, 4.4, 50.68], [-12.72, 3.07, 48.18], [-10.35, 1.5, 48.08], [-10.36, 6.12, 45.76], [-12.72, 4.56, 45.76], [-12.72, 2.99, 43.41], [-10.36, 1.45, 43.41], [-10.36, 6.12, 41.07], [-12.72, 4.56, 41.07], [-12.72, 2.99, 38.72], [-10.36, 1.45, 38.72], [-10.36, 6.12, 36.37], [-12.72, 4.56, 36.37], [-12.72, 2.99, 34.03], [-10.36, 1.45, 34.03], [-10.34, 0.0, 31.53], [-12.71, 4.65, 31.78], [-12.79, 2.8, 29.67], [-10.37, 1.47, 29.23]], "largest_force_eV_per_A": 0.018}, "notes_on_the_results": {"warnings": ["In r²SCAN's narrower gaps the two crystals' bands overlap, so charge that passes between them may make the offsets too small."]}, "run_times": ["structure search with the learned potential PET-MAD and D3 (228 atoms): 679 s on 16 vCPUs (AMD EPYC).", "r²SCAN+rVV10 potentials and edges of a bulk crystal in our DFT code, 2 runs (4 to 14 atoms): 4 to 6 s each on 16 vCPUs (AMD EPYC).", "HSE06 band edges of a bulk crystal in our DFT code, 2 runs (4 to 14 atoms): 8 to 11 s each on 16 vCPUs (AMD EPYC).", "r²SCAN+rVV10 relaxation of a slab in our DFT code, 5 runs (60 to 228 atoms): 125 to 2,298 s each on 16 vCPUs (AMD EPYC, Intel Xeon).", "r²SCAN+rVV10 single point of a slab in our DFT code, 5 runs (60 to 228 atoms): 86 to 640 s each on 16 vCPUs (AMD EPYC, Intel Xeon)."]}